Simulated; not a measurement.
{"series": "Selective deposition: HfCp(NMe₂)₃ [(cyclopentadienyl)tris(dimethylamido)hafnium] on a layer of each inhibitor on amorphous Si₃N₄ with 4.3 NH₂ and 4.3 NH per nm²", "what_changes": "the inhibitor", "about": "These values are gathered from the members' own records, and the series may have further members that aren't given here. A pair of members is compared in the methods that have both. The methods disagree on it if two put it in opposite orders, each by more than any stated margin, and it's otherwise too close to tell if one is within that margin. Signs are counted likewise. A percentage is null where the mean size is within the margin. Agreement between methods doesn't show that they're right.", "quantities": [{"quantity": "the whole precursor's adsorption energy on the full layer, in eV", "methods_and_checks": ["Plane-wave PAW DFT on slabs in the DFT code. Learned potentials proposed the structures, r²SCAN+rVV10 converged them, and any other method is a single point on those. Energies have no zero-point terms. Each member has the fastest of its searched reactions, by transition-state theory at 250 °C and 10 Pa, so the sort can change along the series. A product can fall back until its by-product leaves, or until a further step uses it up, which is assumed to take a second. An H atom that splits off an arriving molecule on a metal is assumed not to return. The layer is one packing in a small periodic cell, on an ideal slab, and a missing molecule repeats in every cell. A real layer has a range of gaps, and boundaries and dirt, and can spread aside to make room. A co-reactant can also change it, as by hydrolysing a silane's remaining ligands. So these numbers don't say whether a real film grows. No barrier in a layer has been checked against a measurement. Forty cases on layers were searched again, from another seed and with twice the effort. In r²SCAN+rVV10, 76 bound states moved by 0.06 eV on average (5% of the binding), and three were lower by 0.2 to 0.9 eV. 126 reactions' tops moved by 0.15 eV (13% of their mean distance from the gas's level): 12 were lower by 0.2 to 1.3 eV, and 14 higher by 0.2 to 1.0. So the fastest rate at 250 °C moved over a hundredfold on 17 of 75 faces. Both searches share their potentials and their rules for sites, and can miss the same path. These are calculated steps on ideal slabs, and no forecast of whether or where a film grows, even where the methods agree. A rule that we built on such steps called 22 of 50 published cases of selective deposition rightly (44%), where always saying “no selectivity” gets 25."], "members": [{"member": "AcOH [acetic acid]", "r²SCAN+rVV10": -0.88, "rev-vdW-DF2": -0.77, "optB88-vdW": -1.14, "HSE06-D3(BJ)": -0.9, "ωB97M-V": -1.0}, {"member": "BuNH₂ [butylamine]", "r²SCAN+rVV10": -1.06, "rev-vdW-DF2": -0.94, "optB88-vdW": -1.35, "HSE06-D3(BJ)": -1.1, "ωB97M-V": -1.25}, {"member": "CF₃COOH [trifluoroacetic acid]", "r²SCAN+rVV10": -0.84, "rev-vdW-DF2": -0.58, "optB88-vdW": -1.05, "HSE06-D3(BJ)": -0.59, "ωB97M-V": -0.9}, {"member": "Hhfac [hexafluoroacetylacetone (enol)]", "r²SCAN+rVV10": -0.72, "rev-vdW-DF2": -0.58, "optB88-vdW": -0.93, "HSE06-D3(BJ)": -0.6}, {"member": "MeSO₃H [methanesulfonic acid]", "r²SCAN+rVV10": -0.81, "rev-vdW-DF2": -0.71, "optB88-vdW": -1.03, "HSE06-D3(BJ)": -0.87, "ωB97M-V": -0.92}, {"member": "PhSH [benzenethiol]", "r²SCAN+rVV10": -0.73, "rev-vdW-DF2": -0.66, "optB88-vdW": -1.0, "HSE06-D3(BJ)": -0.78, "ωB97M-V": -0.88}, {"member": "Si(nBu)(OH)₃ [butyltrihydroxysilane]", "r²SCAN+rVV10": -0.73, "rev-vdW-DF2": -0.62, "optB88-vdW": -1.04, "HSE06-D3(BJ)": -0.7, "ωB97M-V": -0.9}, {"member": "Si(nPr)Cl₃ [trichloro(propyl)silane]", "r²SCAN+rVV10": -0.79, "rev-vdW-DF2": -0.69, "optB88-vdW": -1.08, "HSE06-D3(BJ)": -0.83, "ωB97M-V": -0.95}, {"member": "benzotriazole", "r²SCAN+rVV10": -0.75, "rev-vdW-DF2": -0.68, "optB88-vdW": -1.01, "HSE06-D3(BJ)": -0.82, "ωB97M-V": -0.86}, {"member": "butanal", "r²SCAN+rVV10": -1.18, "rev-vdW-DF2": -0.98, "optB88-vdW": -1.39, "HSE06-D3(BJ)": -1.28, "ωB97M-V": -1.37}, {"member": "nPrCOOH [butanoic acid]", "r²SCAN+rVV10": -0.88, "rev-vdW-DF2": -0.78, "optB88-vdW": -1.17, "HSE06-D3(BJ)": -0.86, "ωB97M-V": -1.02}, {"member": "tBuCOOH [pivalic acid]", "r²SCAN+rVV10": -0.75, "rev-vdW-DF2": -0.67, "optB88-vdW": -0.99, "HSE06-D3(BJ)": -0.75, "ωB97M-V": -0.88}]}, {"quantity": "the energy of the fastest reaction's top on the full layer, from the reactants, in eV"}, {"quantity": "the whole precursor's adsorption energy on the layer with one molecule missing, in eV", "methods_and_checks": ["Plane-wave PAW DFT on slabs in the DFT code. Learned potentials proposed the structures, r²SCAN+rVV10 converged them, and any other method is a single point on those. Energies have no zero-point terms. Each member has the fastest of its searched reactions, by transition-state theory at 250 °C and 10 Pa, so the sort can change along the series. A product can fall back until its by-product leaves, or until a further step uses it up, which is assumed to take a second. An H atom that splits off an arriving molecule on a metal is assumed not to return. The layer is one packing in a small periodic cell, on an ideal slab, and a missing molecule repeats in every cell. A real layer has a range of gaps, and boundaries and dirt, and can spread aside to make room. A co-reactant can also change it, as by hydrolysing a silane's remaining ligands. So these numbers don't say whether a real film grows. No barrier in a layer has been checked against a measurement. Forty cases on layers were searched again, from another seed and with twice the effort. In r²SCAN+rVV10, 76 bound states moved by 0.06 eV on average (5% of the binding), and three were lower by 0.2 to 0.9 eV. 126 reactions' tops moved by 0.15 eV (13% of their mean distance from the gas's level): 12 were lower by 0.2 to 1.3 eV, and 14 higher by 0.2 to 1.0. So the fastest rate at 250 °C moved over a hundredfold on 17 of 75 faces. Both searches share their potentials and their rules for sites, and can miss the same path. These are calculated steps on ideal slabs, and no forecast of whether or where a film grows, even where the methods agree. A rule that we built on such steps called 22 of 50 published cases of selective deposition rightly (44%), where always saying “no selectivity” gets 25."], "members": [{"member": "AcOH [acetic acid]", "r²SCAN+rVV10": -0.94, "rev-vdW-DF2": -0.72, "optB88-vdW": -1.15, "HSE06-D3(BJ)": -0.92, "ωB97M-V": -1.11}, {"member": "BuNH₂ [butylamine]", "r²SCAN+rVV10": -1.17, "rev-vdW-DF2": -1.06, "optB88-vdW": -1.46, "HSE06-D3(BJ)": -1.27, "ωB97M-V": -1.31}, {"member": "CF₃COOH [trifluoroacetic acid]", "r²SCAN+rVV10": -1.03, "rev-vdW-DF2": -0.89, "optB88-vdW": -1.31, "HSE06-D3(BJ)": -0.94, "ωB97M-V": -1.11}, {"member": "Hhfac [hexafluoroacetylacetone (enol)]", "r²SCAN+rVV10": -1.16, "rev-vdW-DF2": -0.97, "optB88-vdW": -1.4, "HSE06-D3(BJ)": -1.14}, {"member": "MeSO₃H [methanesulfonic acid]", "r²SCAN+rVV10": -0.96, "rev-vdW-DF2": -0.86, "optB88-vdW": -1.24, "HSE06-D3(BJ)": -1.09, "ωB97M-V": -1.11}, {"member": "PhSH [benzenethiol]", "r²SCAN+rVV10": -0.87, "rev-vdW-DF2": -0.78, "optB88-vdW": -1.14, "HSE06-D3(BJ)": -0.91, "ωB97M-V": -0.99}, {"member": "Si(nBu)(OH)₃ [butyltrihydroxysilane]", "r²SCAN+rVV10": -1.13, "rev-vdW-DF2": -1.12, "optB88-vdW": -1.55, "HSE06-D3(BJ)": -1.16, "ωB97M-V": -1.23}, {"member": "Si(nPr)Cl₃ [trichloro(propyl)silane]", "r²SCAN+rVV10": -0.72, "rev-vdW-DF2": -0.67, "optB88-vdW": -0.98, "HSE06-D3(BJ)": -0.79, "ωB97M-V": -0.83}, {"member": "benzotriazole", "r²SCAN+rVV10": -0.99, "rev-vdW-DF2": -0.81, "optB88-vdW": -1.24, "HSE06-D3(BJ)": -1.01, "ωB97M-V": -1.21}, {"member": "nPrCOOH [butanoic acid]", "r²SCAN+rVV10": -0.88, "rev-vdW-DF2": -0.74, "optB88-vdW": -1.13, "HSE06-D3(BJ)": -0.84, "ωB97M-V": -1.04}, {"member": "tBuCOOH [pivalic acid]", "r²SCAN+rVV10": -0.82, "rev-vdW-DF2": -0.77, "optB88-vdW": -1.15, "HSE06-D3(BJ)": -0.86, "ωB97M-V": -0.92}]}, {"quantity": "the energy of the fastest reaction's top on the layer with one molecule missing, from the reactants, in eV"}]}